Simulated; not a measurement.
{"film": "amorphous InGaZnO₄ of low density (5.24 g/cm³)", "defect": "one Cl in place of an O", "series": "Cl atoms in place of O in amorphous InGaZnO₄ of low density (5.24 g/cm³), from site to site", "method": "Plane-wave PAW DFT in our DFT code, at the one k-point (¼, ¼, ¼) and at the film's own fixed lattice. r²SCAN found the structures, with the middle of a smooth cutoff at 330 eV in the searches and then at 540 eV. HSE06, DD-PBE0 and HISS are single points at those structures, at 510 eV. DD-PBE0 has 1/ε∞ = 0.307 of exact exchange, by the film's calculated ε∞, and HISS is a double range-separated hybrid. An even number of electrons was relaxed without spin, and then tested for a lower magnetic state in r²SCAN, but not in the hybrids. \"HSE06, relaxed\" is no single point, but has each structure converged again in HSE06. At each charge DFT relaxed starting structures about the site. Where a first round of those gave a form of the wanted sort, with an even number of electrons, a learned potential proposed more. The lowest form of that sort was taken, which needn't be the lowest in the cell. Where hops were searched, it then settled, step by step, into any lower minimum that it reaches with its charge kept, either over less than 0.2 eV or, if that minimum is no hop away, by a way no higher than its lowest hop. The film wasn't annealed about it. At +1 it's the ion Cl⁻ at the chosen O's site, or within 2.5 Å of it. At −1, r²SCAN searched for a form that traps two further electrons on metals, of which one lies within 4.2 Å of that site or of the ion. Where there is none, or the level (+1/−1) lies over the conduction edge, it's a shallow donor as far as this search shows, and any such trap is at most metastable. Its starts had the ion at or beside its site, so that form and level are for an ion that has had no time to diffuse away. Parting into a neutral vacancy and a distant ion is often lower, and is estimated apart, where both were calculated. That adds the vacancy's formation energy to that of the added ion that is its cell's lowest in r²SCAN, with no interaction or barrier. Charge 0 wasn't searched, since all three traps of one electron that we tested gave it to the band in a larger cell. A hop moves the defect by over 1.5 Å, or changes which anions are bonded to each other. It keeps its charge all the way, and in r²SCAN has a barrier back of at least 0.15 eV. Ways on which the charge leaves for a band weren't aimed at, and don't count. A move of under 2.5 Å counts only if the ion both loses a metal and gains one. Changing places with an O was hardly searched. A hop may only cross the void that it's in, and leaving that can take several times as much, so the lowest doesn't show how mobile it is. Its hops were aimed at places between the film's atoms. Most leave its own site vacant, though an O may move in. Those by way of a second vacancy, which may be far lower, weren't searched. A hop's barrier is r²SCAN's highest saddle over the start, with no zero-point energy or correction for images. Where it has several, those within 0.1 eV of that one were tested too, and some lower ones, as where its prefactor is large. Its rate adds the waiting time over any of them that lengthens the wait by a quarter or more in some method. An untested one may still be the slowest. A rate is along that one way, and counts no time in any minimum but the start. A hop's end may fall further. A single hop may be undone, so these aren't the activation energies of diffusion. Climbing-image nudged elastic bands (NEBs) ran towards the likeliest neighbouring minima. A saddle was sought at each hump, and any that converged was relaxed down both sides, until saddles, or NEBs with no hump, joined the two ends, or a few rounds had run. The lowest hops found are given, with each sort of end in turn. Rates are from harmonic transition-state theory with quantum modes and no thermal expansion, times Skodje and Truhlar's tunnelling factor for a parabolic barrier. A prefactor is one saddle's rate divided by exp(−barrier/kT), so it includes the zero-point energy, which the barrier leaves out. Every method's rate has r²SCAN's prefactor, in which any other mode within 15 cm⁻¹ of zero counts as 15. The modes are the whole cell's, at the lower cutoff. Structures and charges are r²SCAN's. A way that was still unjoined after a few rounds of NEBs was dropped, unless those put it under every joined hop, in which case more were run. In, Ga and Zn count as bonded to O, F or N within 2.65, 2.35 and 2.5 Å, and to Cl within 0.35 more. Two anions are bonded within 2.1 Å, or 2.3 with Cl. A metal's count of O leaves out an added O₂. Its bond to O is broken or made if it passes that length by 0.15 Å on both sides.", "film's_making": "The film is modelled by 8 cubic, periodic and stoichiometric cells of 168 atoms, with no surface and no hydrogen of their own. A learned potential cooled each from a melt, at 10 K/ps from 1,900 to 700 K, in a swollen box that it then released, which left it less dense, with wider voids. r²SCAN relaxed the cells to zero pressure, though a cube keeps a shear stress of about 1 GPa, and aged them: it put a vacancy (neutral, and +2) or a proton at each O, or a hydride beside each metal atom, relaxed, undid that and relaxed again, and kept any form that was over 0.04 eV lower with no O–O or metal–metal bond. A wider search can still find lower ones. A sputtered or ALD film isn't made so, and its structure may differ.", "known_errors": "At 14 sites of seven such defects in two compositions, r²SCAN's search was repeated with about twice the starts and paths. Two, of F and Cl in an O's place, found lower starts and hadn't ended. Of the others' 14 lowest barriers, eight stayed within 0.05 eV, and six fell, by 3 to 23%, so a lower hop is often missed. Converged again in cells four times as large, in r²SCAN at the lower cutoff, 13 barriers moved by 0.06 eV (root mean square; 4% of their mean), and one of them by about 20%. Another, which moves 26 atoms, didn't converge there. At the same structures, 94 r²SCAN barriers, none of them O₂'s, differed in VASP by 0.05 eV (root mean square; 4% of their mean), and the oxide ion's by 9%. Against the RPA at the same structures, 131 barriers of F, Cl, N₂ and the oxide ion differed by 8% in r²SCAN, 4% in HSE06, 5% in DD-PBE0 and 14% in HISS (root mean squares, over their mean of 1.3 eV). These defects' prefactors weren't tested, and nor was the harmonic approximation.", "lab_check": "We know of no measured barrier or rate that is surely this defect's, so these values are unchecked.", "cell": {"atoms": "In24 Ga24 Zn24 O96", "side_Å": 13.47, "film's_density_g/cm³": 5.24}, "site": "cell 3, site 140 (Ga2Zn), an O that was chosen at random, apart from its cell's others", "charges": [{"charge": "+1", "start": {"it_is": "a chloride ion", "its_anions": [{"atom": "Cl", "its_metals_(and_how_many_O_each_has)": "Ga at 2.23 Å (3 O), Zn at 2.50 Å (3 O)", "Bader_charge_e": -0.63}]}, "search": "18 relaxations at neighbouring places, 8 NEBs and 6 saddles, some of which may be the same", "hops": [{"hop": "Cl moves to another place", "its_move_Å": 2.13, "its_metals": {"kept": "Zn", "lost": "Ga", "gained": "Zn"}, "from_its_site_at_the_start_and_the_end_Å": [1.0, 3.0], "an_O_ends_within_1_Å_of_where_it_was": false, "saddles_on_the_way": 1, "film's_change": {"furthest_move": "O by 2.18 Å", "move_over_0.5_Å": "3 O, 1 Cl, 1 Zn and 1 Ga", "bonds_broken": "2 In–O and 1 Zn–O", "bonds_made": "1 Ga–O and 3 Zn–O"}, "saddle": {"its_unstable_mode_moves_most": "O", "its_anions": [{"atom": "Cl", "its_metals_(and_how_many_O_each_has)": "Ga at 2.27 Å (3 O), Zn at 2.48 Å (3 O)", "Bader_charge_e": -0.63}], "moving_O's_metals": "Ga at 1.82 Å (4 O), Zn at 1.96 Å (3 O), Zn at 1.97 Å (4 O)", "atoms_within_3.5_Å_of_the_moving_O_xyz": "O 0.00 0.00 0.00; Ga 0.12 -1.80 -0.29; Zn 0.19 1.21 -1.53; Zn 0.45 0.53 1.85; Ga -2.46 0.79 0.31; O -1.30 1.65 1.56; O 1.75 -2.07 0.74; O -0.69 -2.66 1.12; O 0.18 -2.27 -2.01; Cl -2.23 0.82 -1.94; O 0.57 2.91 -0.83; O -3.05 -0.82 0.99; O 0.85 0.51 -3.19; In 3.27 -0.89 0.19; Ga 0.77 -2.44 2.30; O 0.59 -0.92 3.28; O 2.01 1.41 2.47", "imaginary_wavenumber_cm⁻¹": 84}, "end": {"it_is": "a chloride ion", "its_anions": [{"atom": "Cl", "its_metals_(and_how_many_O_each_has)": "Zn at 2.32 Å (3 O), Zn at 2.43 Å (3 O)", "Bader_charge_e": -0.67}]}, "end_over_the_start_eV": {"r²SCAN": -0.58, "HSE06": -0.71, "DD-PBE0": -0.68, "HISS": -0.63, "HSE06, relaxed": -0.69}, "barrier_eV": {"r²SCAN": 0.33, "HSE06": 0.24, "DD-PBE0": 0.24, "HISS": 0.23, "HSE06, relaxed": 0.23}, "barrier's_range_across_methods": {"eV": 0.1, "percent_of_their_mean": 41}, "zero-point_change_eV": 0.0, "rates": {"100 °C": {"prefactor_THz": 15.0, "log10_of_the_rate_per_second": {"r²SCAN": 8.7, "HSE06": 10.0, "DD-PBE0": 10.0, "HISS": 10.1, "HSE06, relaxed": 10.1}, "range_in_decades": 1.4}, "250 °C": {"prefactor_THz": 16.0, "log10_of_the_rate_per_second": {"r²SCAN": 10.0, "HSE06": 10.9, "DD-PBE0": 10.9, "HISS": 11.0, "HSE06, relaxed": 11.0}, "range_in_decades": 1.0}, "400 °C": {"prefactor_THz": 17.0, "log10_of_the_rate_per_second": {"r²SCAN": 10.7, "HSE06": 11.5, "DD-PBE0": 11.5, "HISS": 11.5, "HSE06, relaxed": 11.5}, "range_in_decades": 0.8}}}], "barriers_of_the_other_hops_that_were_found,_in_r²SCAN_at_the_lower_cutoff_eV": [1.78, 1.81], "notes": ["r²SCAN's search also met a minimum 0.58 eV under the start, with the defect 2.1 Å away and 6 of the atoms moved by over 0.5 Å."]}], "note_on_the_runs": "A run of rough relaxations has up to four, with the time of all and the steps of the longest.", "run_times": ["rough r²SCAN relaxations of a search, in our DFT code, 5 runs (168 atoms): 736 to 3,549 s each on 4 vCPUs (Intel Xeon).", "rough r²SCAN bands, with their saddles and descents, in our DFT code, 8 runs (168 atoms): 385 to 5,469 s each on 4 vCPUs (AMD EPYC, Intel Xeon).", "r²SCAN saddle search and single point, in our DFT code (168 atoms): 966 s on 8 vCPUs (Intel Xeon).", "single points in HSE06, DD-PBE0, HISS, with the search for lower states, in our DFT code, 2 runs (168 atoms): 47 to 56 s each on one H100.", "HSE06 saddle search and single point, in our DFT code (168 atoms): 61 s on one H100.", "r²SCAN relaxation and single point, in our DFT code (168 atoms): 425 s on 8 vCPUs (Intel Xeon).", "HSE06 relaxation and single point, in our DFT code (168 atoms): 45 s on one H100.", "the whole cell's rough r²SCAN force constants, by finite differences, in our DFT code, 2 runs (168 atoms): 194 to 266 s each on one H100."]}